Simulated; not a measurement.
{"material": "amorphous Al₆₆Y₂₁Ta₁₃ oxide", "family": "silicate, aluminate and oxynitride glasses", "design": {"Al": 66, "Mg": 0, "Sr": 0, "La": 0, "Y": 21, "Sc": 0, "Ta": 13, "Ti": 0, "nitrogen": 0}, "nominal_atomic_percent": {"Al": 25.09, "Y": 7.99, "Ta": 4.94, "O": 61.98}, "method": "One small cell of this glass, which a learned potential quenched from the melt. r²SCAN in the DFT code relaxed the atoms without spin, in a cell whose volume the potential had set, and HSE06 was run on the result. A gap lies between a cell's highest filled and lowest empty levels at Γ, so tail and defect states count. The formation energy is from the elements' crystals and O₂ and N₂ molecules, with no correction. The quench is many orders of magnitude faster than any real melt's, and the glass has no hydrogen or pores, so a deposited film may be denser or lighter. This composition may crystallise or unmix when it is really melted.", "check_against_measurements": "None of these values has been checked against measurements.", "atoms_in_the_cell": {"Al": 20, "O": 49, "Ta": 4, "Y": 6}, "shows_crystalline_order": false, "formation_energy_ev_per_atom": -3.237, "r2scan_gap_ev": 4.02, "hse06_gap_ev": 5.233, "relaxation": {"converged": true, "steps": 6, "energy_change_ev": -0.099, "largest_force_left_ev_per_angstrom": 0.047}, "structure_from_the_learned_potential": {"cubic_cell_side_angstrom": 9.917, "positions_angstrom": {"Al": [[1.693, 0.835, 3.942], [0.199, 3.615, 2.899], [9.693, 6.051, 4.864], [5.093, 8.823, 5.538], [6.094, 5.461, 1.118], [8.255, 5.801, 8.969], [7.35, 7.141, 6.46], [3.929, 7.211, 7.251], [2.097, 5.17, 6.665], [2.784, 7.136, 4.168], [3.131, 4.722, 1.849], [7.937, 9.062, 0.677], [0.328, 0.616, 9.015], [1.263, 7.366, 8.687], [5.108, 9.193, 9.442], [7.527, 0.154, 7.789], [2.548, 0.245, 6.967], [3.708, 7.239, 0.7], [9.807, 9.367, 6.352], [7.26, 7.445, 3.372]], "O": [[4.01, 3.885, 3.16], [0.773, 2.307, 3.872], [3.577, 1.808, 6.638], [9.746, 2.037, 0.012], [7.119, 6.434, 0.146], [8.669, 3.047, 2.127], [9.595, 9.199, 0.058], [1.811, 3.619, 7.782], [1.807, 9.655, 2.645], [8.089, 6.871, 4.856], [6.487, 5.95, 2.813], [7.362, 0.745, 1.246], [9.202, 4.617, 4.0], [0.953, 7.171, 4.171], [8.404, 4.034, 9.141], [4.781, 8.612, 1.194], [6.349, 0.284, 6.309], [6.363, 8.916, 4.061], [4.489, 0.941, 9.358], [2.373, 3.905, 5.371], [3.88, 8.545, 4.239], [3.8, 8.986, 6.79], [4.372, 5.58, 0.813], [4.863, 3.668, 8.187], [6.45, 3.69, 1.164], [1.973, 0.993, 8.493], [7.572, 5.685, 7.351], [2.922, 6.566, 2.479], [2.061, 7.738, 0.283], [9.013, 9.807, 4.72], [1.104, 8.658, 7.486], [2.933, 3.351, 0.346], [6.201, 1.661, 3.572], [7.176, 1.79, 8.584], [8.025, 2.469, 5.507], [6.853, 9.112, 9.14], [0.355, 5.254, 6.306], [0.012, 6.241, 9.234], [2.493, 6.269, 8.013], [8.286, 8.535, 6.973], [8.307, 8.111, 2.135], [1.304, 4.494, 1.889], [1.347, 0.479, 5.666], [3.193, 6.348, 5.718], [4.398, 7.682, 8.908], [5.613, 3.746, 5.392], [3.392, 1.405, 4.013], [5.623, 7.357, 6.372], [9.277, 0.818, 7.471]], "Ta": [[7.799, 2.431, 0.471], [7.382, 0.788, 4.766], [3.544, 2.47, 8.674], [3.928, 3.039, 4.865]], "Y": [[0.724, 8.014, 1.969], [4.617, 0.087, 2.756], [6.802, 3.595, 7.319], [7.02, 3.882, 3.519], [0.382, 2.852, 5.998], [0.787, 4.06, 9.65]]}}, "structure_relaxed_by_dft": {"cubic_cell_side_angstrom": 9.917, "positions_angstrom": {"Al": [[1.693, 0.832, 3.948], [0.2, 3.611, 2.91], [9.707, 6.058, 4.87], [5.091, 8.815, 5.524], [6.084, 5.471, 1.1], [8.241, 5.781, 8.948], [7.345, 7.131, 6.449], [3.916, 7.225, 7.261], [2.109, 5.18, 6.692], [2.799, 7.125, 4.17], [3.134, 4.717, 1.85], [7.951, 9.045, 0.673], [0.34, 0.613, 9.03], [1.252, 7.354, 8.682], [5.113, 9.194, 9.455], [7.536, 0.151, 7.803], [2.556, 0.263, 6.966], [3.705, 7.237, 0.693], [9.807, 9.36, 6.344], [7.252, 7.465, 3.376]], "O": [[4.012, 3.884, 3.164], [0.775, 2.312, 3.9], [3.556, 1.839, 6.641], [9.734, 2.04, 0.013], [7.122, 6.425, 0.135], [8.674, 3.063, 2.123], [9.609, 9.18, 0.057], [1.813, 3.607, 7.796], [1.846, 9.68, 2.625], [8.099, 6.876, 4.846], [6.481, 5.967, 2.798], [7.394, 0.745, 1.205], [9.21, 4.606, 4.031], [0.963, 7.179, 4.181], [8.38, 4.022, 9.132], [4.793, 8.602, 1.208], [6.341, 0.306, 6.318], [6.365, 8.933, 4.084], [4.491, 0.939, 9.348], [2.373, 3.935, 5.372], [3.889, 8.542, 4.214], [3.801, 8.996, 6.766], [4.362, 5.575, 0.797], [4.837, 3.67, 8.204], [6.451, 3.698, 1.178], [1.975, 0.97, 8.501], [7.564, 5.664, 7.326], [2.912, 6.579, 2.472], [2.058, 7.744, 0.275], [8.999, 9.821, 4.709], [1.099, 8.617, 7.449], [2.921, 3.357, 0.34], [6.245, 1.645, 3.533], [7.176, 1.777, 8.588], [8.025, 2.468, 5.528], [6.855, 9.105, 9.143], [0.374, 5.268, 6.315], [9.913, 6.222, 9.203], [2.506, 6.262, 8.033], [8.279, 8.52, 6.981], [8.307, 8.115, 2.141], [1.306, 4.493, 1.903], [1.342, 0.484, 5.672], [3.196, 6.358, 5.731], [4.411, 7.687, 8.908], [5.604, 3.705, 5.38], [3.404, 1.395, 4.039], [5.622, 7.362, 6.365], [9.282, 0.804, 7.476]], "Ta": [[7.799, 2.433, 0.464], [7.379, 0.804, 4.785], [3.524, 2.466, 8.684], [3.907, 3.04, 4.876]], "Y": [[0.744, 8.025, 1.974], [4.617, 0.096, 2.749], [6.762, 3.565, 7.313], [7.009, 3.89, 3.495], [0.369, 2.883, 6.012], [0.772, 4.064, 9.663]]}}, "run_times": ["a learned potential's quench at 7 K/ps in LAMMPS, 4 melts to a run, 4 runs (399 to 400 atoms): 4,718 to 4,867 s each on 4 vCPUs (AMD EPYC).", "a learned potential's quench of 6 small cells in LAMMPS (79 atoms): 290 s on 4 vCPUs (AMD EPYC).", "r²SCAN relaxation, 6 runs (79 atoms): 18 to 55 s each on 16 vCPUs (AMD EPYC, Intel Xeon).", "r²SCAN single point, 6 runs (79 atoms): 7 to 10 s each on 16 vCPUs (AMD EPYC, Intel Xeon).", "HSE06 single point, 6 runs (79 atoms): 12 to 28 s each on 16 vCPUs (AMD EPYC, Intel Xeon)."]}